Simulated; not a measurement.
{"property": "nucleation of a metal on a surface: a small cluster, flat against heaped", "metal": "Fe", "atoms": 5, "substrate": "hydroxylated monoclinic HfO₂(-111), with 2.3 terminal OH and 2.3 bridging OH per nm²", "series": ["Fe clusters on hydroxylated monoclinic HfO₂(-111), with 2.3 terminal OH and 2.3 bridging OH per nm², by the number of atoms", "Clusters of 5 atoms on hydroxylated monoclinic HfO₂(-111), with 2.3 terminal OH and 2.3 bridging OH per nm², by the metal", "Clusters of 5 Fe atoms, by the substrate"], "slab": "The slab was cut from the bulk crystal, with 3 trilayers, of which the lowest is held. Water was split on it, at places that were sought with the learned potential PET-MAD and ranked in r²SCAN+rVV10. Its back has the same ending, which is held too. Its cell has 126 atoms. A terminal OH can lean over to bridge two Hf at almost no change of energy, so an adsorbate can move it. On the like face of ZrO₂ every OH is bridging.", "method": "Plane-wave PAW DFT, with a dipole correction, a 2×2 k-mesh and 0.03 eV of Gaussian smearing, from which the energies are extrapolated to none. r²SCAN+rVV10 (cutoff 570 eV) chose the structures. PBEsol (510 eV) and rev-vdW-DF2 (510 eV) relaxed those again wherever they give a value, with no wider search. All are on r²SCAN+rVV10's lattice. In the DFT code each final energy had a search for lower electronic states with collinear spins, which doesn't try every magnetic order. There is no spin–orbit, zero-point or thermal term, and no vibrations were calculated. The free atom is in each method's lowest state, which needn't be the real atom's.", "search": "The learned potentials PET-MAD-S v1.6.0 and PET-OMat-S v1.0.0 (with D3) and a third one relaxed 510 random, grown and altered starts, and any that split or came within 4.3 Å of its periodic image was dropped. r²SCAN+rVV10 at 450 eV on a 1×1 k-mesh shifted off Γ began to relax 25 of their low structures, and went on with 7, of which 4 had the full settings. A potential also chose some of the relaxations' steps, but every structure here ends on DFT's own forces (at most 0.06 eV/Å, or 0.08 in the other relaxed methods).", "definitions": "A cluster is heaped if an atom sits on top of others, or stands over 1.2 Å above one and clearly further from the slab, so an upright one counts. Any other is called flat, and can be tilted, puckered or even three-dimensional. Either may be a saddle. One under which a bond of the slab has parted counts apart, as reacted. Reactions, alloying and defects weren't searched for. But for their difference, the energies are of the lower of flat and heaped, and a positive binding is a gain.", "known_errors": "This method missed our own marks against measurements. In r²SCAN+rVV10, dimers' binding on metals had a median error of 47% (0.09 eV; always guessing the measured median gives 34%), too strong in 6 of 14, with the right sign in 10 of 11 changes over 0.1 eV. Lone atoms' binding, nearly all on metals, had a median error of 26% (0.53 eV; always guessing the measured median gives 15%), too strong in 21 of 26, with the right sign in 48 of 62 changes over 0.1 eV. Whether the flat cluster of six is the lower gave the observed wetting in 50 of 59 pairs, and wrongly said 'wets' in 9 and 'does not wet' in 0, while guessing that metals alone are wetted gets 50. No nitride, silica or passivated face was among these. A search of twice the effort from another seed, on 25 random pairs of this sort, ended over 0.1 eV lower for 8 of 129 structures and as much higher for 1 (by at most 1.2 eV, or 11% of that one's binding against free atoms). It found 6 forms that the first hadn't, and missed 3. With a denser mesh (and a metal one layer thicker) or a wider sheet, the binding per atom of 12 clusters of four against free atoms moved by at most 0.09 eV (2%). Heaped less flat moved by at most 0.11 eV (10% of its mean size), but for one case whose new search missed the lowest heap, by 2.0 eV.", "doubts": ["Some of these results are doubtful; see the notes after them."], "note": "Its flat form's atoms differ in height by 1.0 Å, so that form isn't a level layer.", "energies_eV": {"heaped less flat, for the whole cluster (positive if flat is lower)": {"r²SCAN+rVV10": -0.92, "rev-vdW-DF2": -1.21}, "binding per atom, against lone adatoms": {"r²SCAN+rVV10": 0.93, "PBEsol": 1.49, "rev-vdW-DF2": 1.35}, "binding of the last atom, against a lone adatom": {"r²SCAN+rVV10": 1.73, "rev-vdW-DF2": 1.88}, "energy per atom over the bulk metal": {"r²SCAN+rVV10": 1.87, "PBEsol": 2.03, "rev-vdW-DF2": 1.87}, "binding per atom, against free atoms": {"r²SCAN+rVV10": 3.02, "PBEsol": 3.63, "rev-vdW-DF2": 3.17}, "binding against two clusters, of 3 and 2 atoms": {"r²SCAN+rVV10": 1.85, "PBEsol": 2.27, "rev-vdW-DF2": 2.01}}, "agreement_on_the_sign": {"heaped less flat, for the whole cluster (positive if flat is lower)": "all 2 methods agree", "binding per atom, against lone adatoms": "all 3 methods agree"}, "changes_of_form": ["In PBEsol the flat cluster reacted with the surface."], "reacted_over_the_lowest_intact_in_r²SCAN+rVV10_eV": -1.13, "structures_in_r²SCAN+rVV10": {"surface_cell_ang": [[11.87, 0.0], [-4.94, 11.03]], "flat": {"shape": "three-dimensional", "raised_atoms": 0, "distances_between_neighbours_ang": [2.27, 2.3, 2.32, 2.34, 2.39, 2.46, 2.72], "each_atom's_nearest_in_the_slab_ang": ["O 2.01", "O 2.04, O 2.19", "O 2.03, O 2.04", "O 1.98", "Hf 3.12, O 3.42, O 3.53, O 3.57, O 3.58"], "heights_over_the_clean_slab's_highest_atom_but_H_ang": [0.93, 0.33, 0.49, 0.64, 1.33], "largest_move_of_a_slab_atom_but_H_ang": 0.45, "bader_charge_e": 0.73, "atoms'_Hirshfeld_moments_muB": [3.3, 2.9, 3.2, 3.4, 3.4], "moment_of_the_cell_muB": 16.0, "highest_filled_and_lowest_empty_level_on_the_mesh_from_the_vacuum_eV": [-3.63, -3.0], "binding_within_the_cluster_lifted_off_and_frozen_eV": 8.86, "binding_of_that_frozen_cluster_to_the_slab_eV": 5.3, "distance_to_its_periodic_image_ang": 7.1, "atoms_from_its_middle_ang": ["Fe 0.06 1.03 0.19", "Fe 0.81 -1.16 -0.41", "Fe -2.22 0.91 -0.26", "Fe 2.63 0.21 -0.11", "Fe -1.29 -0.99 0.59"], "nearest_slab_atoms_ang": ["O 3.38 0.94 -1.79", "O 0.73 2.01 -1.43", "O -4.20 0.85 -0.66", "O -2.12 0.68 -2.28", "O 1.27 -3.12 -0.72", "O 0.37 -0.79 -2.52", "H 2.14 -3.21 -0.33", "H 1.24 2.86 -1.07", "H -4.87 1.27 -0.11", "Hf 1.51 -2.61 -2.78", "Hf -1.17 2.67 -2.31", "Hf -1.67 -1.39 -2.49", "Hf 1.58 0.84 -2.99", "Hf 4.44 -1.08 -2.33", "Hf -4.18 1.09 -2.75", "O -0.50 -3.17 -2.67"]}, "heaped": {"shape": "three-dimensional", "raised_atoms": 1, "distances_between_neighbours_ang": [2.26, 2.28, 2.3, 2.37, 2.4, 2.42, 2.42, 2.52, 2.61], "each_atom's_nearest_in_the_slab_ang": ["O 2.03, O 2.04", "O 3.94", "O 2.00", "O 2.04", "O 2.02"], "heights_over_the_clean_slab's_highest_atom_but_H_ang": [0.39, 2.36, 0.65, 1.1, 0.61], "largest_move_of_a_slab_atom_but_H_ang": 1.44, "bader_charge_e": 0.72, "atoms'_Hirshfeld_moments_muB": [2.6, 3.0, 2.8, 3.3, 2.8], "moment_of_the_cell_muB": 14.0, "highest_filled_and_lowest_empty_level_on_the_mesh_from_the_vacuum_eV": [-3.29, -2.54], "binding_within_the_cluster_lifted_off_and_frozen_eV": 10.66, "binding_of_that_frozen_cluster_to_the_slab_eV": 4.42, "distance_to_its_periodic_image_ang": 9.2, "atoms_from_its_middle_ang": ["Fe -0.91 0.86 -0.63", "Fe -0.17 -0.03 1.34", "Fe 1.08 -0.82 -0.37", "Fe 1.18 1.54 0.07", "Fe -1.18 -1.54 -0.41"], "nearest_slab_atoms_ang": ["O 2.52 -2.10 -0.89", "O -1.69 -2.67 -2.01", "O -2.43 2.12 -1.07", "O 2.01 2.31 -1.61", "O -0.74 1.14 -2.64", "H 2.53 3.14 -1.31", "Hf -0.35 -0.92 -2.77", "O 1.68 -0.32 -2.88", "H 3.32 -2.20 -0.37", "H -2.96 2.66 -0.47", "H -3.88 -0.96 -1.06", "Hf 0.14 3.08 -2.60", "Hf -2.83 1.55 -3.03", "O 0.79 -2.77 -2.89", "Hf 2.76 -2.16 -3.00"]}, "reacted": {"shape": "three-dimensional", "distances_between_neighbours_ang": [2.21, 2.34, 2.34, 2.35, 2.39, 2.4, 2.44, 2.5, 2.8], "each_atom's_nearest_in_the_slab_ang": ["O 1.98", "O 1.88, O 2.12", "H 1.67, O 1.92", "H 1.77", "O 2.04"], "heights_over_the_clean_slab's_highest_atom_but_H_ang": [0.64, 0.41, 0.72, 2.3, 0.98], "slab_bonds_parted": {"H–O": 1}, "largest_move_of_a_slab_atom_but_H_ang": 0.47, "bader_charge_e": 1.54, "atoms'_Hirshfeld_moments_muB": [2.7, 2.9, 2.7, 2.8, 3.1], "moment_of_the_cell_muB": 14.0, "highest_filled_and_lowest_empty_level_on_the_mesh_from_the_vacuum_eV": [-3.65, -3.0], "distance_to_its_periodic_image_ang": 9.2, "atoms_from_its_middle_ang": ["Fe 1.12 -0.84 -0.37", "Fe -1.04 0.93 -0.60", "Fe -1.12 -1.55 -0.29", "Fe -0.11 -0.08 1.30", "Fe 1.15 1.54 -0.03"], "nearest_slab_atoms_ang": ["H -1.24 -1.44 1.37", "O -2.80 1.41 -1.04", "O -1.51 -2.28 -2.03", "O 2.60 -2.03 -0.93", "O 2.04 2.55 -1.56", "O -0.58 1.42 -2.61", "H 3.41 -2.07 -0.40", "H 2.57 3.38 -1.25", "O 1.83 -0.03 -2.90", "Hf -0.20 -0.61 -2.84", "Hf -2.75 1.79 -2.93", "H -3.76 -0.35 -1.22", "O 0.91 -2.46 -2.94", "Hf 0.27 3.37 -2.66", "Hf 2.90 -1.88 -3.02"]}}, "lone_adatom": {"binding_against_the_free_atom_eV": {"r²SCAN+rVV10": 2.09, "PBEsol": 2.14, "rev-vdW-DF2": 1.81}, "in_r²SCAN+rVV10": {"each_atom's_nearest_in_the_slab_ang": ["O 1.99, O 2.06"], "heights_over_the_clean_slab's_highest_atom_but_H_ang": [0.47], "largest_move_of_a_slab_atom_but_H_ang": 0.24, "bader_charge_e": 0.3, "atoms'_Hirshfeld_moments_muB": [3.9], "moment_of_the_cell_muB": 4.0, "highest_filled_and_lowest_empty_level_on_the_mesh_from_the_vacuum_eV": [-4.2, -2.43]}}, "free_atom's_unpaired_electrons": {"r²SCAN+rVV10": 4.0, "PBEsol": 4.0, "rev-vdW-DF2": 4.0, "HSE06+D3(BJ)": 4.0}, "bulk_metal_cohesive_energy_eV": {"r²SCAN+rVV10": 4.88, "PBEsol": 5.66, "rev-vdW-DF2": 5.03}, "clean_slab_in_r²SCAN+rVV10": {"band_edges_from_the_vacuum_on_a_2x2_mesh_through_Gamma_eV": [-7.01, -2.15]}, "other_runs": "Those of the lone adatom, the clean slab and the other references are in this pair's record of two atoms, and each smaller cluster's in its own.", "notes_on_the_results": {"doubts": ["With 3 and 5 Fe a reacted structure lies lower in r²SCAN+rVV10, so the intact ones that the energies use are only metastable."]}, "run_times": ["relaxations with a learned potential, and not DFT, 5 runs (131 atoms): 2 to 41 s each on one shared H100.", "search for a cluster's structures on the learned potential PET-MAD-S v1.6.0 (131 atoms): 1,602 s on 8 vCPUs (AMD EPYC).", "search for a cluster's structures on the learned potential PET-OMat-S v1.0.0 (131 atoms): 936 s on 8 vCPUs (AMD EPYC).", "r²SCAN+rVV10 points of a first look at a cluster, in the DFT code, 15 runs (131 atoms): 14 to 21 s each on one H100.", "r²SCAN+rVV10 points of a first look at a cluster (first steps chosen on PET-MAD-S v1.6.0, corrected to them), in the DFT code, 4 runs (131 atoms): 23 to 28 s each on one H100.", "r²SCAN+rVV10 points of a first look at a cluster (first steps chosen on PET-OMat-S v1.0.0, corrected to them), in the DFT code, 5 runs (131 atoms): 27 to 42 s each on one H100.", "relaxation of a cluster on the slab, with no result as it stopped with an error: 8 s on one H100.", "r²SCAN+rVV10 points of a first look at a cluster (first steps chosen on PET-MAD-S v1.6.0, corrected to them), in the DFT code (131 atoms): 472 s on 8 vCPUs (AMD EPYC 9755).", "r²SCAN+rVV10 points that relax a cluster (first steps chosen on PET-OMat-S v1.0.0, corrected to them), in the DFT code, 3 runs (131 atoms): 31 to 44 s each on one H100.", "r²SCAN+rVV10 points that relax a cluster (first steps chosen on PET-MAD-S v1.6.0, corrected to them), in the DFT code (131 atoms): 57 s on one H100.", "r²SCAN+rVV10 points that relax a cluster, in the DFT code, 3 runs (131 atoms): 28 to 48 s each on one H100.", "r²SCAN+rVV10 points that relax a cluster, with the search for lower states, in the DFT code, 3 runs (131 atoms): 129 to 160 s each on one H100.", "r²SCAN+rVV10 points that relax a cluster, with the search for lower states (first steps chosen on PET-OMat-S v1.0.0, corrected to them), in the DFT code (131 atoms): 154 s on one H100.", "PBEsol points that relax a cluster, with the search for lower states, in the DFT code, 2 runs (131 atoms): 73 to 133 s each on one H100.", "rev-vdW-DF2 points that relax a cluster, with the search for lower states, in the DFT code, 2 runs (131 atoms): 61 to 104 s each on one H100.", "r²SCAN+rVV10 single points of a cluster lifted off its slab, with the search for lower states, in the DFT code, 2 runs (5 atoms): 22 s each on one H100."]}